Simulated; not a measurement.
{"property": "how strain changes a point defect's energies", "host": "rock-salt MgO", "formula": "MgO", "defect": "Na on a site of Mg paired with Ti on a site of Mg", "symbol": "Na_Mg–Ti_Mg", "method": "Plane-wave PAW DFT, in a supercell of 160 sites with one k-point away from Γ, Gaussian smearing of 0.01 eV and no symmetry, at 0 K and without vibrations, dispersion or spin–orbit coupling. Each charge starts from its own lowest site, structure and spin, which a search of many sites, rebonded shapes and random moves had found in r²SCAN and HSE06, without strain and with an older build. HSE06 relaxed the atoms to 0.005 eV/Å without strain, and to 0.01 at each strain of the series. DD-r²SCAN and r²SCAN each moved the atoms again, without strain. Each method has its own lattice and elastic constants, and its cutoff's middle is 510 eV in HSE06, 570 eV in DD-r²SCAN and 570 eV in r²SCAN. DD-r²SCAN is a dielectric-dependent global hybrid on r²SCAN, whose 33.3% of exact exchange is the inverse of r²SCAN's optical permittivity. G₀W₀ gives only the slope of the host's gap, on r²SCAN's orbitals and lattice and among 6×6×6 k-points. Each relaxed cell was searched for lower electronic states, with an open shell's net spin held. A strained one starts from the unstrained structure and magnetic order, so another form may come lower under strain. Dipoles come from the stress less the perfect supercell's, averaged over the defect's own symmetry. Charged formation energies have Kumagai and Oba's correction, with r²SCAN's static permittivity and its slope in the strain. Their dipoles take the band edge's own slope, in place of the program's estimated offset.", "known_error": "Against measurements, and as a share of their mean size, HSE06 missed the volumes of 12 dopants in Si, Ge, GaAs and diamond by 20% on average, the pressure shifts of 16 levels in Si, Ge, GaAs and InP by 19%, and the traceless dipoles of 6 defects in Si and diamond by 26%, with every clear sign right. Most of those levels' shifts are largely the band's own. No other host was checked, and so no oxide or nitride.", "definitions": "Strain and stress are positive in tension. The conventional cell's a lies along x and its b in the plane of x and y, and tensors are listed as xx, yy, zz, yz, xz and xy. The elastic dipole is minus the formation energy's slope in the strain, with the atoms' chemical potentials fixed. The relaxation volume is that energy's slope in the pressure, where 1 Å³ is 6.24 meV/GPa. It's the crystal's change of volume at a fixed number of sites. An atom's listed neighbours are only its nearest, and may leave out bonds that are over about a tenth longer. A charged defect's values depend on where its electrons go, and have the Fermi level tied to the valence band's top unless they name the conduction band. Where a strain splits either edge, dipoles and slopes take its mean, while the series takes the highest valence state and the lowest conduction one. Under biaxial strain the crystal is a film on the named plane with a free face, and under uniaxial stress a bar along the named direction with free sides, both by linear elasticity. Slopes are for the printed orientation under each equivalent plane or direction. The series takes at each sign the one that lowers the energy most, as if the defect could turn. Each charge is oriented and turned by itself, so the difference of two charges' printed slopes needn't be a level's.", "notes": ["All the methods share a supercell and k-point that needn't have the host's symmetry. Where an unpaired electron has nearly equal orbitals to choose from, that can pick one or turn the dipole."], "host_crystal": {"space_group": "Fm-3m", "a_b_c_Å": {"HSE06": [4.202, 4.202, 4.202], "DD-r²SCAN": [4.166, 4.166, 4.166], "r²SCAN": [4.204, 4.204, 4.204]}, "volume_per_atom_Å3": {"HSE06": 9.27, "DD-r²SCAN": 9.04, "r²SCAN": 9.29}, "bulk_modulus_GPa": {"HSE06": 167, "DD-r²SCAN": 181, "r²SCAN": 167}, "elastic_constants_in_HSE06_GPa": {"C11": 306, "C12": 97, "C44": 155}, "band_gap_eV": {"HSE06": 6.55, "DD-r²SCAN": 8.94, "r²SCAN": 5.69}, "gap_under_pressure_meV_per_GPa": {"HSE06": 64.5, "DD-r²SCAN": 64.7, "r²SCAN": 61.2, "G₀W₀": 73.0}, "dipole_to_add_per_unit_charge_for_the_conduction_band_in_HSE06_eV": [10.8, 10.8, 10.8, 0.0, 0.0, 0.0]}, "states": [{"charge": 1, "net_spin_μB": 0, "structure_in_HSE06": {"point_group_within_0.1_Å": "mm2", "in_words": "One Na has 6 O at 2.18 to 2.24 Å, 11 Mg at 2.91 to 3.01 Å and 1 Ti at 2.98 Å, and lies on a site of Mg, which in the perfect crystal has 6 neighbours at a mean 2.10 Å. One Ti has 6 O at 1.92 to 2.03 Å, and lies on a site of Mg, which in the perfect crystal has 6 neighbours at a mean 2.10 Å.", "nearest_atoms_Å": ["Na 0.00 1.05 -1.05", "Ti 0.00 -1.05 1.05", "O 0.00 0.86 1.18", "O 0.00 -1.18 -0.86", "O -1.99 -1.08 1.08", "O 1.99 -1.08 1.08", "O 0.00 -1.10 3.09", "O 0.00 -3.09 1.10", "O 0.00 3.24 -1.01", "O 0.00 1.01 -3.24", "O -2.21 1.01 -1.01", "O 2.21 1.01 -1.01", "Mg 0.00 3.11 -3.11", "Mg 2.09 1.03 -3.11", "Mg -2.08 3.11 -1.03", "Mg -2.08 1.03 -3.11", "Mg 2.09 3.11 -1.03", "Mg 0.00 -1.05 -3.18", "Mg 0.00 3.18 1.05", "Mg -2.14 -1.06 -1.06"]}, "Bader_charges_and_volumes_in_HSE06": "Na +0.84 e and 6.2 Å³; Ti +2.39 e and 6.6 Å³; the perfect host's Mg +1.74 e and 4.5 Å³; the perfect host's O -1.74 e and 14.1 Å³", "elastic_dipole_eV": {"HSE06": [6.2, 5.4, 5.4, -1.1, 0.0, 0.0], "DD-r²SCAN": [6.5, 5.6, 5.6, -1.1, 0.0, 0.0], "r²SCAN": [6.4, 5.5, 5.5, -1.0, 0.0, 0.0]}, "relaxation_volume_Å3": {"HSE06": 5.4, "DD-r²SCAN": 5.3, "r²SCAN": 5.5}, "relaxation_volume_with_the_Fermi_level_at_the_conduction_band_Å3": {"HSE06": 15.8, "DD-r²SCAN": 15.6, "r²SCAN": 15.3}, "slopes_of_the_formation_energy": {"meV_per_%_of_biaxial_strain": {"(0 0 1), (0 1 0)": {"HSE06": -82, "DD-r²SCAN": -88, "r²SCAN": -85}, "(1 0 0)": {"HSE06": -68, "DD-r²SCAN": -74, "r²SCAN": -71}}, "meV_per_%_of_strain_under_uniaxial_stress": {"[1 1 0], [1 -1 0], [1 0 -1], [1 0 1]": {"HSE06": -39, "DD-r²SCAN": -41, "r²SCAN": -40}, "[0 1 1]": {"HSE06": -21, "DD-r²SCAN": -23, "r²SCAN": -23}, "[0 1 -1]": {"HSE06": -44, "DD-r²SCAN": -46, "r²SCAN": -44}}}}, {"charge": 0, "net_spin_μB": 1, "structure_in_HSE06": {"point_group_within_0.04_Å": "m", "in_words": "One Na has 6 O at 2.19 to 2.24 Å, 11 Mg at 2.92 to 3.00 Å and 1 Ti at 2.97 Å, and lies on a site of Mg, which in the perfect crystal has 6 neighbours at a mean 2.10 Å. One Ti has 6 O at 1.98 to 2.12 Å, and lies on a site of Mg, which in the perfect crystal has 6 neighbours at a mean 2.10 Å. The largest moments, in μB, are 0.85 on Ti.", "nearest_atoms_Å": ["Na 0.00 1.04 -1.05", "Ti 0.00 -1.04 1.05", "O 0.00 0.93 1.18", "O 0.00 -1.19 -1.00", "O 0.00 -3.11 1.08", "O -2.10 -1.07 1.07", "O 2.09 -1.07 1.07", "O 0.00 -1.08 3.17", "O 0.00 1.02 -3.25", "O 0.00 3.24 -1.02", "O -2.21 1.02 -1.02", "O 2.21 1.02 -1.02", "Mg 0.00 3.11 -3.12", "Mg 2.09 1.03 -3.12", "Mg -2.08 3.12 -1.03", "Mg -2.08 1.03 -3.12", "Mg 2.09 3.12 -1.03", "Mg 0.00 -1.05 -3.14", "Mg 0.00 3.15 1.05", "Mg -2.11 -1.05 -1.05"]}, "Bader_charges_and_volumes_in_HSE06": "Na +0.83 e and 6.2 Å³; Ti +2.01 e and 7.9 Å³", "elastic_dipole_eV": {"HSE06": [7.2, 5.1, 6.4, -0.2, 0.0, 0.0], "DD-r²SCAN": [7.9, 5.6, 7.0, -0.1, 0.0, 0.0], "r²SCAN": [7.2, 4.9, 6.2, -0.1, 0.0, 0.0]}, "relaxation_volume_Å3": {"HSE06": 6.0, "DD-r²SCAN": 6.1, "r²SCAN": 5.9}, "slopes_of_the_formation_energy": {"meV_per_%_of_biaxial_strain": {"(0 0 1)": {"HSE06": -82, "DD-r²SCAN": -93, "r²SCAN": -83}, "(0 1 0)": {"HSE06": -104, "DD-r²SCAN": -116, "r²SCAN": -104}, "(1 0 0)": {"HSE06": -68, "DD-r²SCAN": -78, "r²SCAN": -67}}, "meV_per_%_of_strain_under_uniaxial_stress": {"[1 1 0], [1 -1 0]": {"HSE06": -39, "DD-r²SCAN": -43, "r²SCAN": -40}, "[1 0 -1], [1 0 1]": {"HSE06": -49, "DD-r²SCAN": -54, "r²SCAN": -50}, "[0 1 1]": {"HSE06": -31, "DD-r²SCAN": -36, "r²SCAN": -31}, "[0 1 -1]": {"HSE06": -34, "DD-r²SCAN": -37, "r²SCAN": -33}}}}, {"charge": -1, "net_spin_μB": 2, "structure_in_HSE06": {"point_group_within_0.04_Å": "mm2", "in_words": "One Na has 6 O at 2.21 to 2.23 Å, 11 Mg at 2.93 to 2.96 Å and 1 Ti at 2.96 Å, and lies on a site of Mg, which in the perfect crystal has 6 neighbours at a mean 2.10 Å. One Ti has 6 O at 2.12 to 2.20 Å, 11 Mg at 2.96 to 3.02 Å and 1 Na at 2.96 Å, and lies on a site of Mg, which in the perfect crystal has 6 neighbours at a mean 2.10 Å. The largest moments, in μB, are 1.60 on Ti.", "nearest_atoms_Å": ["Ti -1.05 -1.05 0.00", "Na 1.05 1.05 0.00", "O -1.18 1.07 0.00", "O 1.07 -1.18 0.00", "O -1.08 -3.21 0.00", "O -3.21 -1.08 0.00", "O -1.07 -1.07 2.20", "O -1.06 -1.07 -2.20", "O 1.04 3.25 0.00", "O 3.25 1.04 0.00", "O 1.03 1.03 2.22", "O 1.04 1.03 -2.22", "Mg 1.03 3.12 -2.08", "Mg 1.03 3.12 2.08", "Mg 3.12 1.03 -2.08", "Mg 3.12 3.12 0.00", "Mg 3.12 1.04 2.08", "Mg -1.05 3.13 0.00", "Mg -1.05 1.03 2.10", "Mg -1.05 1.03 -2.10"]}, "Bader_charges_and_volumes_in_HSE06": "Na +0.83 e and 6.2 Å³; Ti +1.50 e and 9.6 Å³", "elastic_dipole_eV": {"HSE06": [8.7, 8.7, 11.0, 0.0, 0.0, -0.2], "DD-r²SCAN": [9.6, 9.6, 12.0, 0.0, 0.0, -0.3], "r²SCAN": [8.4, 8.4, 10.9, 0.0, 0.0, -0.2]}, "relaxation_volume_Å3": {"HSE06": 9.1, "DD-r²SCAN": 9.2, "r²SCAN": 8.8}, "relaxation_volume_with_the_Fermi_level_at_the_conduction_band_Å3": {"HSE06": -1.2, "DD-r²SCAN": -1.1, "r²SCAN": -1.0}, "slopes_of_the_formation_energy": {"meV_per_%_of_biaxial_strain": {"(0 0 1)": {"HSE06": -104, "DD-r²SCAN": -120, "r²SCAN": -101}, "(0 1 0), (1 0 0)": {"HSE06": -142, "DD-r²SCAN": -159, "r²SCAN": -141}}, "meV_per_%_of_strain_under_uniaxial_stress": {"[1 1 0]": {"HSE06": -47, "DD-r²SCAN": -53, "r²SCAN": -46}, "[1 -1 0]": {"HSE06": -52, "DD-r²SCAN": -60, "r²SCAN": -50}, "[1 0 -1], [0 1 1], [1 0 1], [0 1 -1]": {"HSE06": -68, "DD-r²SCAN": -74, "r²SCAN": -67}}}}], "levels": [{"transition": "(+1/0)", "above_the_valence_band_eV": {"HSE06": 3.5, "DD-r²SCAN": 4.27, "r²SCAN": 3.03}, "growth_of_its_distance_from_the_valence_band_meV_per_GPa": {"HSE06": 3, "DD-r²SCAN": 5, "r²SCAN": 2}, "growth_of_its_distance_from_the_conduction_band_meV_per_GPa": {"HSE06": 61, "DD-r²SCAN": 60, "r²SCAN": 59}}, {"transition": "(0/-1)", "above_the_valence_band_eV": {"HSE06": 5.38, "DD-r²SCAN": 6.4, "r²SCAN": 4.66}, "growth_of_its_distance_from_the_valence_band_meV_per_GPa": {"HSE06": 20, "DD-r²SCAN": 20, "r²SCAN": 18}, "growth_of_its_distance_from_the_conduction_band_meV_per_GPa": {"HSE06": 45, "DD-r²SCAN": 45, "r²SCAN": 43}}], "agreement_of_the_methods": "Each of the defect's volumes and slopes has 3 methods. Of the 26 that aren't close to zero, they agree on every sign, and their range is a median 10% of the largest size. They agree on the order of the charges' volumes.", "series_in_HSE06": {"hydrostatic_pressure": {"volume_change_%": [-1.5, 0.0, 1.5], "pressure_GPa": [2.59, 0.0, -2.42], "band_gap_eV": [6.718, 6.554, 6.395], "charge_+1": {"change_in_formation_energy_meV": [86, 0, -84], "the_same_at_the_conduction_band_meV": [249, 0, -244], "mean_distance_from_Na_to_its_6_nearest_O_Å": [2.197, 2.211, 2.224], "mean_distance_from_Ti_to_its_6_nearest_O_Å": [1.973, 1.978, 1.983]}, "charge_0": {"change_in_formation_energy_meV": [95, 0, -92], "mean_distance_from_Na_to_its_6_nearest_O_Å": [2.202, 2.215, 2.228], "mean_distance_from_Ti_to_its_6_nearest_O_Å": [2.06, 2.068, 2.075]}, "charge_-1": {"change_in_formation_energy_meV": [143, 0, -140], "mean_distance_from_Na_to_its_6_nearest_O_Å": [2.205, 2.218, 2.23], "mean_distance_from_Ti_to_its_6_nearest_O_Å": [2.152, 2.162, 2.172]}, "(+1/0)_above_the_valence_band_eV": [3.511, 3.502, 3.494], "(0/-1)_above_the_valence_band_eV": [5.424, 5.375, 5.327]}, "biaxial_strain_on_(0 0 1)_unless_another_is_named": {"strain_%": [-2.0, -1.0, 0.0, 1.0, 2.0], "stress_GPa": [-7.76, -3.63, 0.0, 3.2, 6.02], "volume_change_per_unit_strain": 1.36, "band_gap_eV": [6.792, 6.671, 6.554, 6.392, 6.232], "rise_of_the_valence_top_beyond_its_mean_slope_meV": [51, 29, 0, 15, 28], "charge_+1": {"plane": ["(1 0 0)", "(1 0 0)", null, "(0 0 1)", "(0 0 1)"], "change_in_formation_energy_meV": [187, 96, 0, -67, -137], "the_same_at_the_conduction_band_meV": [424, 213, 0, -230, -460], "mean_distance_from_Na_to_its_6_nearest_O_Å": [2.187, 2.198, 2.211, 2.223, 2.235], "mean_distance_from_Ti_to_its_6_nearest_O_Å": [1.968, 1.973, 1.978, 1.983, 1.987]}, "charge_0": {"plane": ["(1 0 0)", "(1 0 0)", null, "(0 1 0)", "(0 1 0)"], "change_in_formation_energy_meV": [153, 72, 0, -101, -195], "mean_distance_from_Na_to_its_6_nearest_O_Å": [2.192, 2.203, 2.215, 2.227, 2.238], "mean_distance_from_Ti_to_its_6_nearest_O_Å": [2.055, 2.062, 2.068, 2.076, 2.084]}, "charge_-1": {"plane": ["(0 0 1)", "(0 0 1)", null, "(0 1 0)", "(0 1 0)"], "change_in_formation_energy_meV": [180, 81, 0, -151, -288], "mean_distance_from_Na_to_its_6_nearest_O_Å": [2.195, 2.206, 2.218, 2.23, 2.242], "mean_distance_from_Ti_to_its_6_nearest_O_Å": [2.145, 2.154, 2.162, 2.171, 2.181]}, "(+1/0)_above_the_valence_band_eV": [3.468, 3.478, 3.502, 3.468, 3.444], "(0/-1)_above_the_valence_band_eV": [5.402, 5.384, 5.375, 5.326, 5.282]}, "uniaxial_stress_along_[1 1 0]_unless_another_is_named": {"strain_%": [-1.0, 0.0, 1.0], "stress_GPa": [-3.36, 0.0, 3.15], "volume_change_per_unit_strain": 0.65, "band_gap_eV": [6.59, 6.554, 6.438], "rise_of_the_valence_top_beyond_its_mean_slope_meV": [33, 0, 45], "charge_+1": {"direction": ["[0 1 1]", null, "[0 1 -1]"], "change_in_formation_energy_meV": [53, 0, 0], "the_same_at_the_conduction_band_meV": [89, 0, -116], "mean_distance_from_Na_to_its_6_nearest_O_Å": [2.206, 2.211, 2.218], "mean_distance_from_Ti_to_its_6_nearest_O_Å": [1.976, 1.978, 1.98]}, "charge_0": {"direction": ["[0 1 1]", null, "[1 0 -1]"], "change_in_formation_energy_meV": [31, 0, -50], "mean_distance_from_Na_to_its_6_nearest_O_Å": [2.21, 2.215, 2.221], "mean_distance_from_Ti_to_its_6_nearest_O_Å": [2.065, 2.068, 2.072]}, "charge_-1": {"direction": ["[1 1 0]", null, "[1 0 -1]"], "change_in_formation_energy_meV": [15, 0, -113], "mean_distance_from_Na_to_its_6_nearest_O_Å": [2.213, 2.218, 2.224], "mean_distance_from_Ti_to_its_6_nearest_O_Å": [2.159, 2.162, 2.166]}, "(+1/0)_above_the_valence_band_eV": [3.48, 3.502, 3.452], "(0/-1)_above_the_valence_band_eV": [5.359, 5.375, 5.312]}}, "run_times": ["HSE06 relaxation and search for lower states of the perfect supercell, in the DFT code (160 atoms): 27 s on one H100.", "HSE06 relaxation and search for lower states, in the DFT code, 3 runs (160 atoms): 26 to 44 s each on one H100.", "HSE06 relaxations and searches for lower states under strain of the perfect supercell, in the DFT code, 2 runs (160 atoms): 40 to 42 s each on one H100.", "HSE06 relaxations and searches for lower states under strain of the perfect supercell, in the DFT code, 6 runs (160 atoms): 38 to 85 s each on one H200.", "HSE06 relaxations and searches for lower states under strain, in the DFT code, 3 runs (160 atoms): 157 to 287 s each on one H100.", "DD-r²SCAN relaxation and search for lower states of the perfect supercell, in the DFT code (160 atoms): 33 s on one H200.", "DD-r²SCAN relaxation and search for lower states, in the DFT code, 3 runs (160 atoms): 39 to 66 s each on one H100.", "r²SCAN relaxation and search for lower states of the perfect supercell, in the DFT code (160 atoms): 104 s on 8 vCPUs (AMD EPYC).", "r²SCAN relaxation and search for lower states, in the DFT code, 3 runs (160 atoms): 190 to 513 s each on 8 vCPUs (AMD EPYC 9755, Intel Xeon 6975P-C)."]}